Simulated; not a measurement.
{"formula": "Zr3Ir4Ge2Si2", "space_group": "Immm", "property": "plasma frequency and Fermi velocity", "method": {"name": "r²SCAN", "program": "The DFT code and BoltzTraP2 26.3.1", "known_error": "In our tests on 28 metals, its plasma frequencies missed the measured ones by 13% in the median and were mostly too high, most of all in the magnets Fe and FeSn, at 1.7 and 2.6 times the measured."}, "notes": ["BoltzTraP2 interpolated the bands from 1483 irreducible k-points. The sums over the Fermi surface are at 300 K, without spin–orbit coupling. The plasma frequency is Drude's, unscreened. All electrons are taken to have one mean free path λ, which isn't calculated. Correlations that make electrons heavier are left out."], "values": {"plasma_frequency_eV": 3.4, "rms_fermi_velocity_1e5_m_per_s": 3.53, "resistivity_times_mean_free_path_1e-16_ohm_m2": 17.4, "lowest_plasma_frequency_eV": 2.59, "highest_plasma_frequency_eV": 4.34, "resistivity_times_mean_free_path_along_best_axis_1e-16_ohm_m2": 11.7, "resistivity_times_mean_free_path_along_worst_axis_1e-16_ohm_m2": 24.0}, "structure": {"cell": {"a": 3.901, "b": 6.902, "c": 13.217}, "sites": [["Zr", "2a", 0, 0, 0], ["Zr", "4j", 0.5, 0, 0.3757], ["Ir", "8l", 0, 0.2972, 0.3236], ["Ge", "4h", 0, 0.1963, 0.5], ["Si", "4i", 0, 0, 0.2176]], "relaxed_in": "r²SCAN", "starting_structure": "a guess, made by putting other elements into another crystal's structure, and relaxing or resizing it with learned potentials"}, "ground_state": {"method": "r²SCAN", "program": "dft", "energy_above_hull_meV_per_atom": 20, "magnetic_order": "none"}, "notes_on_the_results": {"notes": ["The plasma frequency is 4.34 eV along a, 3.01 along c and 2.59 along b, with a root mean square of 3.40. On their own k-mesh, these sums have 0.57 states per eV and atom at the Fermi level.", "The resistivity times λ is 11.7 × 10⁻¹⁶ Ω m² along a, 22.0 along c and 24.0 along b, with a harmonic mean of 17.4."]}, "run_times": {"this_property": ["r²SCAN single point with band energies, 7 runs (11 atoms, 240 k-points): from 11 s (bands at 77 k-points) to 46 s (bands at 1,483 k-points) on 16 vCPUs (AMD EPYC), summing to 2.6 min.", "BoltzTraP2, band interpolation and Boltzmann transport, 4 runs (11 atoms, 5 bands): from 4 s (77 irreducible k-points) to 11 s (1,483 irreducible k-points) on 4 vCPUs (AMD EPYC), summing to 23 s.", "Together these used 43 vCPU-minutes."]}}